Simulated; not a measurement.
{"material": "Cmc2₁ WP₂(010) on P-1 HfZrO₄(001) [baddeleyite (001)]", "family": "metals on semiconductors and insulators", "design": {"substrate": "HfZrO4", "film": "WP2", "fit": 1}, "method": "One abrupt interface between two stoichiometric slabs in vacuum, at 0 K, with the film strained to the substrate. Indices are on the axes of each space group's standard setting. Each crystal was relaxed beforehand in r²SCAN+rVV10 in VASP. The learned potential PET-MAD ranked its faces and endings, and with D3 chose the arrangement, and but for magnetic metals and some other magnets set the film's thinning and inner displacements and each slab's far face, which DFT holds as they are. r²SCAN+rVV10 in our DFT code (PAW, 480 eV, dipole correction) relaxed up to 6 Å on each side of the interface, and the same atoms of each slab alone, for up to three pairs of endings. The values are those of the pair with the highest work of separation less the cost of its two cuts, which is the potential's less what the bare slabs gain in DFT. Band edges are those of the unstrained bulk crystals in HSE06, plus any spin–orbit shift from r²SCAN in VASP, lined up by the atoms' potentials in each slab's middle, and followed to the interface along any field there.", "check_against_measurements": {"summary": "The barriers were compared with published measurements on 249 pairs, whatever face was measured and with a pair's two barriers related by its measured gap, and were 0.45 eV off for electrons and 0.53 for holes (root mean square), with the largest misses on wide gaps. Their differences between two substrates under one metal beat predicting none, though for electrons only narrowly without the gaps of over 5 eV, but those between two metals on one substrate didn't: they were 0.44 eV off against 0.38, though 70% of those measured at 0.2 eV or more had the right sign. The works were compared with those of 62 pairs, mostly from liquid drops on ceramics or glass and then raised by 28% (the median by which the solid metals' calculated surface energies exceed their liquids' measured surface tensions), and were 0.76 J/m² too high on average, most of all on nitrides, SiC and diamond, and their differences were worse than predicting none (1.04 against 0.54 J/m²). The dipole is unchecked. Where two metals' barriers were calculated to differ by 0.65 eV or more, the measured difference was typically a third of that, so a ranking of metals is the calculation's, and may not hold in real contacts. The 25 electron barriers that were calculated at 0.6 eV or less, with 1.5 eV or more for holes, were 0.5 eV too low on average. About a fifth of the library was added after this comparison: most of its magnets, ordered alloys and semimetals, every crystal of over 24 atoms, and those with Pr, Nd or a noble gas. Eleven electron barriers with those metals, seven of them Cr's, were then 0.77 eV off, or 0.43 without Cr on BN, which was 2.2 eV too low. Three more were stopped unfinished.", "properties": {"electron barrier": {"bar": "missed, with an error in a change of substrate of 0.63 eV, against a bar of 0.40 and 1.31 for predicting no change", "least_change_taken_as_resolved": "0.65 eV"}, "hole barrier": {"bar": "missed, with an error in a change of substrate of 0.80 eV, against a bar of 0.40 and 1.71 for predicting no change", "least_change_taken_as_resolved": "0.8 eV"}}, "failed": {"a barrier's change between two metals on one substrate": "an error of 0.44 eV, against a bar of 0.40 and 0.38 for predicting no change", "work of separation": "an error in a change of 1.04 J/m², against a bar of 0.45 and 0.54 for predicting no change"}}, "known_limit": "Against measurements of liquid metals on crystals with a gap, this method's works of separation did worse than predicting no change. They are those of ideal, clean faces, and can be many times the measured ones, above all on diamond, SiC and nitrides.", "warnings": ["HfZrO₄ is a small ordered cell, which stands for a crystal whose mixed atoms are usually disordered. Its gap and band edges may differ from a random one's by a few tenths of an eV.", "Nothing tests how far the two crystals would react in time, or whether this interface could be grown. Other faces, endings or oxygen contents can give very different values."], "caution": "Some of these results are doubtful; see the notes after them.", "substrate": {"formula": "HfZrO4", "space_group": "P-1", "lattice_lengths_A": [5.118, 5.194, 5.295], "face": "(001)", "cells_in_the_ending": 1, "outer_planes_before_relaxing": "O, ZrO at 0.8 Å, HfO at 1.6 Å, O₂ at 2.5 Å (the cut goes through a plane of O₂, and leaves it partly filled, with O)", "on_the_relaxed_bare_face": "each element's outermost atom lies at a depth of 0.0 Å for O, 0.9 Å for Zr and 1.2 Å for Hf", "hse06_gap_eV": 5.37, "r2scan_rvv10_gap_without_spin_orbit_coupling_eV": 4.29, "spin_orbit_coupling_included": true, "bare_ionisation_energy_eV": 8.3, "bare_electron_affinity_eV": 2.93}, "film": {"formula": "WP2", "space_group": "Cmc2_1", "lattice_lengths_A": [3.172, 11.144, 4.972], "face": "(010)", "cells_in_the_ending": 1, "outer_planes_before_relaxing": "P, WP at 1.3 Å", "on_the_relaxed_bare_face": "each element's outermost atom lies at a depth of 0.0 Å for P and 1.3 Å for W", "note": "The lattice lengths are the unstrained crystal's, and the bare levels the strained film's.", "bare_work_function_eV": 4.94}, "fit": "5 cells of WP₂(010) on 3 of HfZrO₄(001), with [001] along [100], in 79.7 Å² and 234 atoms; the film is strained by +2.9% and −1.8% in the plane and −0.1% along its normal", "values": {"electron_barrier_eV": 1.55, "hole_barrier_eV": 3.82, "work_of_separation_J_per_m2": 0.91, "shortest_distance_across_A": 1.63, "interface_dipole_eV": 0.46}, "standard_errors": {"work_of_separation_J_per_m2": 0.02, "electron_barrier_eV": 0.28, "hole_barrier_eV": 0.28, "interface_dipole_eV": 0.25}, "definitions": {"electron_barrier_eV": "The substrate's conduction edge less the Fermi level.", "hole_barrier_eV": "The Fermi level less the substrate's valence edge.", "work_of_separation_J_per_m2": "The energy to part the interface into two relaxed slabs, with the film still strained.", "shortest_distance_across_A": "The shortest distance between an atom of the substrate and one of the film.", "interface_dipole_eV": "How far joining raises the film's levels against the substrate's, from where a common vacuum level puts them.", "standard_errors": "Rough allowances for tied endings, a field in a slab, charge in r²SCAN's bands or a semimetal's gap on the k-mesh. They aren't statistical, and leave out the method's own error."}, "search": ["the learned potential PET-MAD, with D3's dispersion, relaxed 32 placings of 2 pairs of endings, and has a work of separation of 1.06 J/m² for this one", "HfZrO₄ ends, before relaxing and in one cell of its face, in O, ZrO at 0.8 Å, HfO at 1.6 Å, O₂ at 2.5 Å (the cut goes through a plane of O₂, and leaves it partly filled, with O)", "WP₂ ends, before relaxing and in one cell of its face, in P, WP at 1.3 Å", "HfZrO₄'s indices are on its ordered cell's axes, and its (001) is the (001) face of its parent baddeleyite"], "other_endings": ["in the same DFT with HfZrO₄ ending in O, HfO at 0.8 Å, ZrO at 1.5 Å, O₂ at 2.5 Å (the cut goes through a plane of O₂, and leaves it partly filled, with O), which ranks 0.00 J/m² behind: electron barrier 0.99 eV, hole barrier 4.38 eV, dipole +0.96 eV and work of separation 0.95 J/m², with a bare ionisation energy of 8.36 eV for HfZrO₄ and P–O nearest across (its joined cell's furthest atom, of O, moved 0.88 Å)", "another pair of endings ties with the first, in this ranking or in the potential's alone, so its values could have come first"], "bonding": "shortest distance across 1.63 Å (P–O, the film's atom first); contacts within 1.17 times their covalent radii and 0.7 Å of both atoms' shortest: P–O 2.5 per nm² at 1.63–1.64 Å, P–Zr 3.8 per nm² at 2.61–3.03 Å, P–Hf 1.3 per nm² at 3.17 Å, W–Zr 1.3 per nm² at 3.59 Å", "structure": {"cell_A": [[5.118, 0.0, 0.0], [0.037, 15.581, 0.0], [0.0, 0.0, 51.2]], "symbols": "O O Zr Hf O O O O Hf Zr O O O O Zr Hf O O O O Hf Zr O O O O Zr Hf O O O O Hf Zr O O O O Zr Hf O O O O Hf Zr O O O O Zr Hf O O O O Hf Zr O O O O Zr Hf O O O O Hf Zr O O O O Zr Hf O O O O Hf Zr O O O O Zr Hf O O O O Hf Zr O O O O Zr Hf O O O O Hf Zr O O O O Zr Hf O O O O Hf Zr O O O O Zr Hf O O O O Hf Zr O O O O Zr Hf O O O O Hf Zr O O P W P P W P P W P P W P P W P P W P P W P P W P P W P P W P P W P P W P P W P P W P P W P P W P P W P P W P P W P P W P P W P P W P P W P P W P P W P P W P P W P P W P P W P P W P", "substrate_atoms": 144, "positions_from_the_learned_potential_A": [[2.81, 3.72, 6.81], [5.11, 1.07, 7.15], [1.57, 5.01, 7.71], [3.94, 2.48, 7.99], [0.36, 3.68, 8.47], [2.36, 1.36, 8.88], [2.75, 4.0, 9.38], [4.69, 1.72, 9.92], [1.27, 2.86, 10.29], [3.51, 0.26, 10.67], [0.07, 4.31, 11.04], [1.92, 1.36, 11.63], [2.39, 3.86, 11.94], [4.22, 0.89, 12.63], [0.84, 5.0, 12.9], [3.05, 2.41, 13.33], [4.78, 3.48, 13.61], [1.48, 1.3, 14.31], [1.98, 3.94, 14.53], [3.81, 1.76, 15.23], [0.41, 2.83, 15.51], [2.62, 0.24, 15.94], [4.36, 4.34, 16.21], [1.04, 1.37, 16.92], [1.56, 3.86, 17.14], [3.35, 0.88, 17.85], [5.09, 4.99, 18.13], [2.19, 2.4, 18.56], [3.91, 3.47, 18.83], [0.62, 1.28, 19.54], [1.12, 3.93, 19.75], [2.94, 1.75, 20.46], [4.67, 2.82, 20.73], [1.76, 0.23, 21.16], [3.5, 4.33, 21.44], [0.19, 1.35, 22.17], [0.69, 3.85, 22.45], [2.5, 0.88, 23.09], [4.22, 4.98, 23.39], [1.3, 2.34, 23.8], [3.08, 3.41, 24.1], [4.92, 1.24, 24.79], [0.3, 3.87, 25.17], [2.16, 1.61, 25.73], [3.77, 2.76, 25.96], [1.11, 0.02, 26.43], [2.75, 4.3, 26.69], [4.92, 1.51, 27.41], [2.82, 8.91, 6.81], [5.12, 6.27, 7.15], [1.58, 10.2, 7.71], [3.95, 7.67, 7.99], [0.37, 8.87, 8.47], [2.37, 6.55, 8.88], [2.76, 9.19, 9.38], [4.7, 6.92, 9.92], [1.28, 8.05, 10.29], [3.52, 5.45, 10.67], [0.08, 9.5, 11.04], [1.93, 6.55, 11.63], [2.41, 9.05, 11.94], [4.23, 6.09, 12.63], [0.85, 10.19, 12.9], [3.06, 7.6, 13.33], [4.79, 8.67, 13.61], [1.5, 6.49, 14.31], [1.99, 9.14, 14.53], [3.82, 6.95, 15.23], [0.43, 8.02, 15.51], [2.64, 5.43, 15.94], [4.38, 9.54, 16.21], [1.06, 6.56, 16.92], [1.57, 9.05, 17.14], [3.37, 6.08, 17.85], [5.11, 10.18, 18.13], [2.2, 7.59, 18.56], [3.93, 8.66, 18.83], [0.63, 6.48, 19.54], [1.13, 9.13, 19.75], [2.96, 6.94, 20.46], [4.68, 8.01, 20.73], [1.77, 5.42, 21.16], [3.51, 9.53, 21.44], [0.19, 6.53, 22.18], [0.7, 9.02, 22.41], [2.51, 6.06, 23.09], [4.24, 10.18, 23.33], [1.29, 7.55, 23.78], [3.02, 8.66, 24.06], [4.93, 6.41, 24.82], [0.24, 9.11, 25.08], [2.19, 6.83, 25.68], [3.7, 8.09, 25.93], [1.07, 5.36, 26.41], [2.63, 9.45, 26.79], [5.07, 7.23, 27.38], [2.84, 14.11, 6.81], [5.13, 11.46, 7.15], [1.59, 15.4, 7.71], [3.96, 12.87, 7.99], [0.38, 14.06, 8.47], [2.39, 11.74, 8.88], [2.78, 14.39, 9.38], [4.71, 12.11, 9.92], [1.29, 13.24, 10.29], [3.53, 10.65, 10.67], [0.09, 14.7, 11.04], [1.94, 11.75, 11.63], [2.42, 14.25, 11.94], [4.24, 11.28, 12.63], [0.86, 15.39, 12.9], [3.07, 12.8, 13.33], [4.8, 13.87, 13.61], [1.51, 11.68, 14.31], [2.0, 14.33, 14.53], [3.83, 12.15, 15.23], [0.44, 13.22, 15.51], [2.65, 10.63, 15.94], [4.39, 14.73, 16.21], [1.07, 11.75, 16.92], [1.58, 14.25, 17.14], [3.38, 11.27, 17.85], [5.12, 15.38, 18.13], [2.21, 12.79, 18.56], [3.94, 13.86, 18.83], [0.65, 11.67, 19.54], [1.14, 14.32, 19.75], [2.97, 12.13, 20.46], [4.7, 13.2, 20.73], [1.79, 10.62, 21.16], [3.53, 14.72, 21.44], [0.22, 11.73, 22.11], [0.71, 14.25, 22.4], [2.52, 11.26, 23.07], [4.25, 15.37, 23.37], [1.35, 12.76, 23.73], [3.09, 13.85, 24.04], [4.93, 11.67, 24.61], [0.32, 14.28, 25.09], [2.1, 12.12, 25.65], [3.81, 13.15, 25.93], [0.96, 10.64, 26.32], [2.83, 14.69, 26.78], [4.52, 11.73, 27.06], [2.91, 13.73, 44.39], [4.27, 15.29, 43.02], [1.12, 13.73, 43.05], [3.65, 13.73, 41.28], [1.71, 12.17, 41.11], [0.19, 13.74, 39.91], [2.72, 12.16, 38.78], [4.27, 13.75, 37.61], [1.09, 12.2, 37.34], [3.65, 12.2, 35.79], [1.71, 13.75, 35.51], [0.16, 12.16, 34.35], [2.75, 13.74, 33.2], [4.28, 15.29, 32.0], [1.1, 13.74, 31.8], [3.7, 13.76, 30.02], [1.74, 12.19, 30.07], [0.41, 13.77, 28.66], [2.9, 10.62, 44.39], [4.26, 12.17, 43.02], [1.11, 10.62, 43.05], [3.65, 10.62, 41.28], [1.71, 9.05, 41.11], [0.19, 10.62, 39.91], [2.72, 9.04, 38.78], [4.26, 10.63, 37.61], [1.09, 9.09, 37.34], [3.64, 9.09, 35.79], [1.7, 10.64, 35.51], [0.15, 9.05, 34.35], [2.75, 10.64, 33.21], [4.28, 12.19, 31.98], [1.1, 10.64, 31.84], [3.66, 10.61, 30.08], [1.73, 9.01, 30.16], [0.42, 10.54, 28.87], [2.89, 7.5, 44.39], [4.26, 9.06, 43.02], [1.1, 7.5, 43.05], [3.64, 7.5, 41.28], [1.7, 5.94, 41.11], [0.18, 7.5, 39.91], [2.71, 5.92, 38.78], [4.26, 7.52, 37.61], [1.08, 5.97, 37.34], [3.64, 5.97, 35.79], [1.69, 7.52, 35.51], [0.14, 5.93, 34.35], [2.75, 7.5, 33.24], [4.27, 9.06, 32.02], [1.08, 7.48, 31.88], [3.61, 7.46, 30.14], [1.71, 5.92, 30.13], [0.32, 7.44, 28.95], [2.89, 4.38, 44.39], [4.25, 5.94, 43.02], [1.1, 4.38, 43.05], [3.63, 4.38, 41.28], [1.69, 2.82, 41.11], [0.17, 4.39, 39.91], [2.7, 2.81, 38.78], [4.25, 4.4, 37.61], [1.07, 2.85, 37.34], [3.63, 2.86, 35.79], [1.69, 4.4, 35.51], [0.14, 2.82, 34.35], [2.74, 4.39, 33.24], [4.27, 5.93, 32.03], [1.07, 4.39, 31.89], [3.65, 4.39, 30.09], [1.69, 2.85, 30.16], [0.34, 4.35, 28.78], [2.88, 1.27, 44.39], [4.24, 2.82, 43.02], [1.09, 1.27, 43.05], [3.62, 1.27, 41.28], [1.72, 15.29, 41.11], [0.16, 1.27, 39.91], [2.73, 15.27, 38.78], [4.24, 1.29, 37.61], [1.1, 15.32, 37.34], [3.66, 15.32, 35.79], [1.68, 1.29, 35.51], [0.17, 15.28, 34.35], [2.73, 1.26, 33.23], [4.25, 2.83, 32.03], [1.05, 1.25, 31.86], [3.54, 1.28, 30.16], [1.7, 15.33, 30.06], [0.24, 1.39, 28.98]], "relaxed_positions_A": [[2.81, 3.72, 6.81], [5.11, 1.07, 7.15], [1.57, 5.01, 7.71], [3.94, 2.48, 7.99], [0.36, 3.68, 8.47], [2.36, 1.36, 8.88], [2.75, 4.0, 9.38], [4.69, 1.72, 9.92], [1.27, 2.86, 10.29], [3.51, 0.26, 10.67], [0.07, 4.31, 11.04], [1.92, 1.36, 11.63], [2.39, 3.86, 11.94], [4.22, 0.89, 12.63], [0.84, 5.0, 12.9], [3.05, 2.41, 13.33], [4.78, 3.48, 13.61], [1.48, 1.3, 14.31], [1.98, 3.94, 14.53], [3.81, 1.76, 15.23], [0.41, 2.83, 15.51], [2.62, 0.24, 15.94], [4.36, 4.34, 16.21], [1.04, 1.37, 16.92], [1.56, 3.86, 17.14], [3.35, 0.88, 17.85], [5.09, 4.99, 18.13], [2.19, 2.4, 18.56], [3.91, 3.47, 18.83], [0.62, 1.28, 19.54], [1.12, 3.93, 19.75], [2.94, 1.75, 20.46], [4.67, 2.82, 20.73], [1.76, 0.23, 21.16], [3.5, 4.33, 21.44], [0.19, 1.37, 22.15], [0.69, 3.86, 22.43], [2.5, 0.88, 23.08], [4.22, 4.98, 23.4], [1.32, 2.36, 23.81], [3.09, 3.42, 24.1], [4.92, 1.25, 24.76], [0.3, 3.88, 25.15], [2.17, 1.63, 25.71], [3.8, 2.78, 26.0], [1.14, 0.04, 26.43], [2.74, 4.31, 26.67], [4.85, 1.44, 27.38], [2.82, 8.91, 6.81], [5.12, 6.27, 7.15], [1.58, 10.2, 7.71], [3.95, 7.67, 7.99], [0.37, 8.87, 8.47], [2.37, 6.55, 8.88], [2.76, 9.19, 9.38], [4.7, 6.92, 9.92], [1.28, 8.05, 10.29], [3.52, 5.45, 10.67], [0.08, 9.5, 11.04], [1.93, 6.55, 11.63], [2.41, 9.05, 11.94], [4.23, 6.09, 12.63], [0.85, 10.19, 12.9], [3.06, 7.6, 13.33], [4.79, 8.67, 13.61], [1.5, 6.49, 14.31], [1.99, 9.14, 14.53], [3.82, 6.95, 15.23], [0.43, 8.02, 15.51], [2.64, 5.43, 15.94], [4.38, 9.54, 16.21], [1.06, 6.56, 16.92], [1.57, 9.05, 17.14], [3.37, 6.08, 17.85], [5.11, 10.18, 18.13], [2.2, 7.59, 18.56], [3.93, 8.66, 18.83], [0.63, 6.48, 19.54], [1.13, 9.13, 19.75], [2.96, 6.94, 20.46], [4.68, 8.01, 20.73], [1.77, 5.42, 21.16], [3.51, 9.53, 21.44], [0.19, 6.54, 22.15], [0.7, 9.03, 22.39], [2.51, 6.07, 23.07], [4.24, 10.18, 23.34], [1.3, 7.55, 23.79], [3.0, 8.7, 24.07], [4.93, 6.41, 24.78], [0.22, 9.12, 25.06], [2.19, 6.85, 25.65], [3.68, 8.11, 25.96], [1.09, 5.37, 26.42], [2.59, 9.44, 26.81], [5.0, 7.18, 27.35], [2.84, 14.11, 6.81], [5.13, 11.46, 7.15], [1.59, 15.4, 7.71], [3.96, 12.87, 7.99], [0.38, 14.06, 8.47], [2.39, 11.74, 8.88], [2.78, 14.39, 9.38], [4.71, 12.11, 9.92], [1.29, 13.24, 10.29], [3.53, 10.65, 10.67], [0.09, 14.7, 11.04], [1.94, 11.75, 11.63], [2.42, 14.25, 11.94], [4.24, 11.28, 12.63], [0.86, 15.39, 12.9], [3.07, 12.8, 13.33], [4.8, 13.87, 13.61], [1.51, 11.68, 14.31], [2.0, 14.33, 14.53], [3.83, 12.15, 15.23], [0.44, 13.22, 15.51], [2.65, 10.63, 15.94], [4.39, 14.73, 16.21], [1.07, 11.75, 16.92], [1.58, 14.25, 17.14], [3.38, 11.27, 17.85], [5.12, 15.38, 18.13], [2.21, 12.79, 18.56], [3.94, 13.86, 18.83], [0.65, 11.67, 19.54], [1.14, 14.32, 19.75], [2.97, 12.13, 20.46], [4.7, 13.2, 20.73], [1.79, 10.62, 21.16], [3.53, 14.72, 21.44], [0.23, 11.74, 22.09], [0.71, 14.26, 22.38], [2.53, 11.27, 23.05], [4.26, 15.38, 23.38], [1.37, 12.78, 23.73], [3.1, 13.87, 24.04], [4.95, 11.68, 24.58], [0.34, 14.29, 25.07], [2.1, 12.14, 25.64], [3.83, 13.16, 25.95], [0.95, 10.66, 26.31], [2.84, 14.69, 26.78], [4.47, 11.68, 27.02], [2.91, 13.65, 44.32], [4.27, 15.2, 42.95], [1.12, 13.65, 42.98], [3.65, 13.65, 41.22], [1.72, 12.09, 41.04], [0.19, 13.65, 39.84], [2.72, 12.07, 38.71], [4.27, 13.67, 37.55], [1.09, 12.12, 37.28], [3.65, 12.12, 35.72], [1.71, 13.67, 35.45], [0.16, 12.08, 34.28], [2.74, 13.66, 33.14], [4.28, 15.2, 31.93], [1.12, 13.65, 31.71], [3.73, 13.67, 30.02], [1.73, 12.09, 29.95], [0.36, 13.69, 28.61], [2.9, 10.53, 44.32], [4.26, 12.09, 42.95], [1.11, 10.53, 42.98], [3.65, 10.53, 41.22], [1.71, 8.97, 41.04], [0.19, 10.54, 39.84], [2.72, 8.96, 38.71], [4.26, 10.55, 37.55], [1.09, 9.0, 37.28], [3.64, 9.0, 35.72], [1.7, 10.55, 35.45], [0.15, 8.96, 34.28], [2.75, 10.55, 33.16], [4.29, 12.11, 31.91], [1.12, 10.56, 31.75], [3.68, 10.54, 30.1], [1.75, 8.92, 30.08], [0.37, 10.4, 28.84], [2.89, 7.42, 44.32], [4.26, 8.97, 42.95], [1.11, 7.41, 42.98], [3.64, 7.41, 41.22], [1.7, 5.85, 41.04], [0.18, 7.42, 39.84], [2.71, 5.84, 38.71], [4.26, 7.43, 37.55], [1.08, 5.89, 37.28], [3.64, 5.89, 35.72], [1.69, 7.43, 35.45], [0.14, 5.85, 34.28], [2.74, 7.43, 33.18], [4.28, 8.98, 31.95], [1.1, 7.4, 31.79], [3.65, 7.37, 30.11], [1.72, 5.85, 30.03], [0.32, 7.37, 28.9], [2.89, 4.3, 44.32], [4.25, 5.86, 42.95], [1.1, 4.3, 42.98], [3.63, 4.3, 41.22], [1.69, 2.74, 41.04], [0.17, 4.3, 39.84], [2.7, 2.72, 38.71], [4.25, 4.32, 37.55], [1.07, 2.77, 37.28], [3.63, 2.77, 35.72], [1.69, 4.32, 35.45], [0.14, 2.73, 34.28], [2.73, 4.31, 33.17], [4.27, 5.86, 31.96], [1.08, 4.3, 31.79], [3.68, 4.32, 30.07], [1.7, 2.75, 30.07], [0.3, 4.25, 28.73], [2.88, 1.18, 44.32], [4.24, 2.74, 42.95], [1.09, 1.18, 42.98], [3.62, 1.18, 41.22], [1.72, 15.2, 41.04], [0.16, 1.19, 39.84], [2.73, 15.19, 38.71], [4.24, 1.2, 37.55], [1.1, 15.23, 37.28], [3.66, 15.24, 35.72], [1.68, 1.2, 35.45], [0.17, 15.2, 34.28], [2.71, 1.19, 33.17], [4.26, 2.75, 31.97], [1.06, 1.17, 31.77], [3.58, 1.2, 30.14], [1.71, 15.27, 29.96], [0.23, 1.31, 28.94]], "largest_force_eV_per_A": 0.061}, "notes_on_the_results": {"warnings": ["HfZrO₄'s bare levels, and so the dipole, are those of its partly filled plane, and may be far from a real surface's. So may the line-up, where the crystals hardly bond."]}, "run_times": ["structure search with the learned potential PET-MAD and D3 (234 atoms): 536 s on 16 vCPUs (AMD EPYC).", "r²SCAN+rVV10 potentials and edges of a bulk crystal in our DFT code (12 atoms): 6 s on 16 vCPUs (AMD EPYC).", "HSE06 band edges of a bulk crystal in our DFT code (12 atoms): 9 s on 16 vCPUs (AMD EPYC).", "r²SCAN+rVV10 relaxation of a slab in our DFT code, 5 runs (90 to 234 atoms): 149 to 3,028 s each on 16 vCPUs (Intel Xeon).", "r²SCAN+rVV10 single point of a slab in our DFT code, 2 runs (234 atoms): 176 to 200 s each on 60 vCPUs (AMD EPYC).", "r²SCAN+rVV10 single point of a slab in our DFT code, 3 runs (90 to 144 atoms): 41 to 198 s each on 16 vCPUs (Intel Xeon)."]}